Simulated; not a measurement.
{"formula": "Ga2SiO4F2", "space_group": "Pnma", "property": "lattice thermal conductivity", "of": {"temperature_K": 600}, "method": {"name": "the phonons' Boltzmann equation with three-phonon, four-phonon and isotope scattering, and wave-like tunnelling between branches, on forces from r²SCAN", "program": "The DFT code, phono3py 4.13 and FourPhonon 1.3, with our own scripts for the force constants", "known_error": "In our test of r²SCAN near 300 K on 44 crystals that are bonded in three dimensions, it lay typically 13% above single crystals' measured values and 50% above polycrystals', and one in ten was off by a factor of 2."}, "notes": ["The crystal is taken as perfectly ordered, and any mixing of its elements on one kind of site, as in a solid solution, would usually lower the conductivity, and greatly if their masses differ widely.", "The conductivity is a mean over directions, for the perfect lattice as it is at 0 K, whether or not that survives to this temperature.", "The force constants were fitted to the forces in 40 randomly displaced supercells, with Born charges found by perturbation theory with r²SCAN.", "The strongest bonds set the cubic forces' share, which says little of a loosely held atom.", "The carriers' medians are weighted by the heat that each mode carries, and that of the free path needn't be the product of the other two. These medians follow whichever modes still carry the heat, so more scattering can raise them.", "Branches are counted from the lowest at each wavevector.", "The phonons' mesh has 175 wavevectors, and a listed mode's share of the heat is that of all its equivalent wavevectors together. The modes nearest Γ also stand for the longer waves that the mesh misses, so their shares, and those of the lowest frequencies, depend on the mesh.", "Tunnelling between branches is in the conductivity, and is left out of the shares of the heat and of the medians.", "An element's sites are numbered in the order in which the structure lists them.", "Wavevectors q are in the reciprocal axes of the conventional cell.", "The remaining notes are on the crystal's structure and ground state.", "The gap in r²SCAN is typically 20 to 30% too narrow, by our tests."], "values": {"conductivity_W_per_m_K": 5.7, "conductivity_by_axis_W_per_m_K": {"a": 6.0, "b": 5.4, "c": 5.7}, "isotopically_pure_conductivity_W_per_m_K": 5.7, "conductivity_in_100_nm_grains_W_per_m_K": 3.9, "conductivity_by_axis_within_one_100_nm_grain_W_per_m_K": {"a": 3.9, "b": 3.8, "c": 4.1}, "frequency_below_which_heat_is_carried_in_100_nm_grains_cm-1": {"50%": 87, "90%": 239}, "percent_of_heat_by_the_lowest_three_branches_in_100_nm_grains": 71, "lattice_thermal_diffusivity_mm2_per_s": 1.6, "isochoric_heat_capacity_MJ_per_m3_K": 3.61, "heat_carriers": {"median_free_path_nm": 42, "median_speed_km_per_s": 4.0, "median_lifetime_ps": 9.3, "percent_of_heat_capacity_that_carries_half_the_heat": 0.36}, "frequency_below_which_heat_is_carried_cm-1": {"50%": 70, "90%": 149}, "percent_of_heat_by_frequency_cm-1": {"0 to 50": 21, "50 to 100": 55, "100 to 150": 14, "150 to 200": 2, "200 to 250": 2, "250 to 300": 1, "over 300": 5}, "percent_of_heat_by_branch": {"1": 30, "2": 23, "3": 27, "4": 4, "5": 4, "6": 0, "7 to 108": 12}, "modes_that_carry_the_most_heat": [{"branch": 3, "at": "q = (1/5, 0, 0)", "equivalent_wavevectors": 2, "frequency_cm-1": 57, "speed_km_per_s": 7.5, "lifetime_ps": 32, "percent_of_heat": 7.0}, {"branch": 3, "at": "q = (0, 1/5, 0)", "equivalent_wavevectors": 2, "frequency_cm-1": 54, "speed_km_per_s": 6.8, "lifetime_ps": 19, "percent_of_heat": 3.7}, {"branch": 1, "at": "q = (1/5, 1/5, 0)", "equivalent_wavevectors": 4, "frequency_cm-1": 46, "speed_km_per_s": 4.2, "lifetime_ps": 28, "percent_of_heat": 3.5}, {"branch": 1, "at": "q = (1/5, 0, 1/7)", "equivalent_wavevectors": 4, "frequency_cm-1": 47, "speed_km_per_s": 3.7, "lifetime_ps": 29, "percent_of_heat": 3.5}, {"branch": 3, "at": "q = (0, 0, 1/7)", "equivalent_wavevectors": 2, "frequency_cm-1": 68, "speed_km_per_s": 6.3, "lifetime_ps": 14, "percent_of_heat": 3.3}, {"branch": 3, "at": "q = (1/5, 1/5, 0)", "equivalent_wavevectors": 4, "frequency_cm-1": 76, "speed_km_per_s": 6.8, "lifetime_ps": 9.6, "percent_of_heat": 3.3}, {"branch": 1, "at": "q = (1/5, 1/5, 1/7)", "equivalent_wavevectors": 8, "frequency_cm-1": 54, "speed_km_per_s": 3.6, "lifetime_ps": 15, "percent_of_heat": 2.9}, {"branch": 3, "at": "q = (1/5, 0, 1/7)", "equivalent_wavevectors": 4, "frequency_cm-1": 92, "speed_km_per_s": 6.4, "lifetime_ps": 6.8, "percent_of_heat": 2.5}], "heat_capacity_weighted_anharmonic_linewidth_percent_of_frequency": 3.1, "cubic_forces_at_classical_thermal_displacements_percent_of_harmonic": 19, "four_phonon_percent_of_heat_carrying_phonons_scattering": 7, "tunnelling_percent_of_conductivity": 13}, "structure": {"cell": {"a": 9.043, "b": 8.64, "c": 4.748}, "sites": [["Ga", "8d", 0.1287, 0.0843, 0.0992], ["Si", "4c", 0.4388, 0.25, 0.8965], ["O", "4c", 0.0269, 0.25, 0.3008], ["O", "4c", 0.2593, 0.25, 0.9556], ["O", "8d", 0.0111, 0.5954, 0.2172], ["F", "8d", 0.2483, 0.5648, 0.918]], "relaxed_in": "r²SCAN", "starting_structure": "a guess, made by putting other elements into another crystal's structure, and relaxing or resizing it with learned potentials"}, "ground_state": {"method": "r²SCAN", "program": "dft", "energy_above_hull_meV_per_atom": 0, "magnetic_order": "none"}, "notes_on_the_results": {"notes": ["The conductivity would be 7% higher without four-phonon scattering, and unchanged in the relaxation-time approximation.", "Our own correction for the longest sound waves, which phono3py's mesh samples poorly, gives 17% of the conductivity.", "The grains' walls are taken to scatter every phonon. The conductivity in grains includes 0.72 W/(m K) of tunnelling, which was calculated again with the walls' scattering added to the modes' widths. The values by axis within one grain include tunnelling.", "Tunnelling isn't calculated again for the mean values without four-phonon scattering and with one isotope of each element, but is held at 0.72 W/(m K).", "By the fitted force constants, the lowest optical mode at Γ is 120 cm⁻¹, with 76% of its kinetic energy on Ga and 15% on O (11% on O3); and the lowest mode of the waves that double the cell, at q = (1/2, 0, 0), is 73 cm⁻¹, moving the atoms mostly along b, with 57% of its kinetic energy on Ga, 21% on O (11% on O3) and 13% on F. A mode can be low because its atoms are heavy, so these shares needn't show which atom is held most loosely.", "A separate calculation of its harmonic spectrum, by frozen waves, found no imaginary mode at its own wavevectors."]}, "run_times": {"this_property": ["Drawing of randomly displaced supercells: 4 s on 4 vCPUs (AMD EPYC).", "r²SCAN single point, 44 runs: from 11 s (108 atoms, 3 k-points) to 44 s (180 atoms, 4 k-points) on 16 vCPUs (AMD EPYC), summing to 14 min.", "r²SCAN DFPT permittivity and Born charges with their ground state (36 atoms, 24 k-points, further k-points of its own for the field's response): 28 s on 16 vCPUs (AMD EPYC).", "phono3py and FourPhonon, phonon Boltzmann transport with three-phonon scattering and randomly sampled four-phonon processes, after a fit of force constants to given forces (36 atoms, 175 three-phonon q-points): 6.3 min on 16 vCPUs (AMD EPYC).", "Together these used 5.6 vCPU-hours."]}}